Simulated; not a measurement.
{"film": "amorphous In–Ga oxide (In:Ga = 1:5)", "defect": "an added H₂ molecule", "series": "H₂ molecules in amorphous In–Ga oxide (In:Ga = 1:5), from site to site", "method": "Plane-wave PAW DFT in our DFT code, at the one k-point (¼, ¼, ¼) and at the film's own fixed lattice. r²SCAN found the structures, with the middle of a smooth cutoff at 330 eV in the searches and then at 540 eV. HSE06, DD-PBE0 and HISS are single points at those structures, at 510 eV. DD-PBE0 has 1/ε∞ = 0.298 of exact exchange, by the film's calculated ε∞, and HISS is a double range-separated hybrid. An even number of electrons was relaxed without spin, and then tested for a lower magnetic state in r²SCAN, but in the hybrids only at saddles with a narrow gap. \"HSE06, relaxed\" is no single point, but has each structure converged again in HSE06. At each charge DFT relaxed starting structures about the site, and for a full shell that stayed there a learned potential proposed more. The lowest form at the site was taken, which needn't be the lowest in the cell. Where hops were searched, it then settled, step by step, into any lower minimum that it reaches with its electrons kept, either over less than 0.2 eV or, if that minimum is no hop away, by a way no higher than its lowest hop. Values are for the settled form unless they say otherwise. Only intact H₂ was searched, and a split pair may lie lower. Its turning is treated as a harmonic vibration, which is crude in a wide void. A hop moves an O or H by over 1.5 Å to another site, or changes what an H is bonded to. It keeps any trapped electrons at every minimum and saddle on its way, and in r²SCAN has a barrier back of at least 0.15 eV. Its barrier is r²SCAN's highest saddle over the start, with no zero-point energy or correction for images. Where it has several, those within 0.1 eV of that one were tested too, and some lower ones, as where its prefactor is large. Its rate adds the waiting time over any of them that lengthens the wait by a quarter or more in some method. An untested one may still be the slowest. A rate is along that one way, and counts no time in any minimum but the start. A hop's end may fall further. A single hop may be undone, so these aren't the activation energies of diffusion. Climbing-image nudged elastic bands (NEBs) ran towards the likeliest neighbouring minima. A saddle was sought at each hump, and any that converged was relaxed down both sides, until saddles, or NEBs with no hump, joined the two ends, or a few rounds had run. The lowest hops found are given, with each sort of end in turn. Rates are from harmonic transition-state theory with quantum modes and no thermal expansion, times Skodje and Truhlar's tunnelling factor for a parabolic barrier. A prefactor is one saddle's rate divided by exp(−barrier/kT), so it includes the zero-point energy, which the barrier leaves out. Every method's rate has r²SCAN's prefactor, in which any other mode within 15 cm⁻¹ of zero counts as 15. The modes are the whole cell's, at the lower cutoff. Structures and charges are r²SCAN's. In, Ga and Zn count as bonded to O within 2.65, 2.35 and 2.5 Å, and to H within 2.45, 2.2 and 2.25. A bond to O is broken or made if it passes that by 0.15 Å on both sides. Coordinates are in Å from the O, the vacant site, the H or the middle of two H.", "film's_making": "The film is modelled by 8 cubic, periodic and stoichiometric cells of 180 atoms, with no surface and no hydrogen of their own. A learned potential cooled each from a melt, at 10 K/ps from 1,900 to 700 K, at no pressure. r²SCAN relaxed the cells to zero pressure, though a cube keeps a shear stress of about 1 GPa, and aged them: it put a vacancy (neutral, and +2) or a proton at each O, or a hydride beside each metal atom, relaxed, undid that and relaxed again, and kept any form that was over 0.04 eV lower with no O–O or metal–metal bond. A wider search can still find lower ones. A sputtered or ALD film isn't made so, and its structure may differ.", "known_errors": "At 34 sites r²SCAN's search was repeated with twice the effort and another seed. Of their 50 lowest barriers, 37 stayed within 0.05 eV. The rest moved by a median of 24%, and three several-fold, mostly as the defect began in another form. At the full cutoff and with opposite finite differences, 12 hops' r²SCAN prefactors moved by 0.08 of a decade (root mean square; 20%), but the harmonic approximation itself wasn't tested. Converged again in cells eight times as large, in r²SCAN at the lower cutoff, 61 barriers moved by 0.10 eV (root mean square; 12% of their mean), and most where the defect rearranges the film widely. Nine more had saddles whose filled level lay over r²SCAN's conduction edge or within 0.3 eV of it, and at least four of those ionised. Even with their electrons kept at the defect, the nine fell by 25% on average (17% in HSE06 at those structures), and two by over 75%. At the same structures, 31 r²SCAN barriers differed in VASP by 0.05 eV (root mean square; 6%). Against the RPA at the same structures, 36 barriers of defects with H were on average 12% lower in r²SCAN, and 7 to 8% in HSE06 and DD-PBE0, while HISS's scattered by 12%. For 24 of bare vacancies, the root mean square difference was 5% in HSE06 and DD-PBE0, 10% in r²SCAN and 14% in HISS.", "lab_check": "We found no measured barrier or rate that is known to be this defect's, so these values are unchecked. Models of films' anneals and transistors' drift that were built on like calculations have missed their tests against measurements.", "cell": {"atoms": "In12 Ga60 O108", "side_Å": 13.06, "film's_density_g/cm³": 5.5}, "site": "cell 3, site 105, an O that was chosen beside its cell's widest void", "charges": [{"charge": "0", "start": {"hydrogen_is": "H₂", "hydrogen": [{"nearest_O_Å": 2.234, "other_H_Å": 0.743, "Bader_charge_e": -0.02}, {"nearest_O_Å": 2.386, "other_H_Å": 0.743, "Bader_charge_e": 0.01}]}, "search": "33 relaxations at neighbouring places, 25 NEBs and 26 saddles", "hops": [{"hop": "H₂ moves to another place", "saddles_on_the_way": 1, "H_moves_Å": [5.13, 5.5], "film's_change": {"furthest_move": "O by 0.19 Å"}, "saddle": {"its_unstable_mode_moves_most": "H", "hydrogen": [{"nearest_O_Å": 2.21, "its_metals": "Ga at 2.16 Å (4 O)", "other_H_Å": 0.747, "Bader_charge_e": -0.03}, {"nearest_O_Å": 2.15, "its_metals": "Ga at 2.18 Å (4 O)", "other_H_Å": 0.747, "Bader_charge_e": 0.02}], "atoms_within_3.5_Å_of_the_moving_H_xyz": "H 0.00 0.00 0.00; H -0.10 -0.74 -0.07; O 1.85 -0.21 1.07; Ga -2.15 -0.13 -0.35; O -1.71 0.66 1.31; O -1.48 -1.11 -1.76; Ga 0.34 -1.19 -2.27; Ga 2.55 -0.50 -0.65; O 0.56 2.48 0.83; O 1.56 0.28 -2.17; Ga 0.94 -1.16 2.33; O 1.45 -2.09 -1.14; Ga -0.83 2.18 2.01; Ga 2.28 1.86 1.22; O -2.53 1.50 -1.22; O 0.03 -2.71 1.88", "imaginary_wavenumber_cm⁻¹": 330}, "end": {"hydrogen_is": "H₂", "hydrogen": [{"nearest_O_Å": 2.022, "other_H_Å": 0.744, "Bader_charge_e": 0.02}, {"nearest_O_Å": 2.147, "other_H_Å": 0.744, "Bader_charge_e": -0.04}]}, "end_over_the_start_eV": {"r²SCAN": 0.3, "HSE06": 0.3, "DD-PBE0": 0.29, "HISS": 0.28, "HSE06, relaxed": 0.31}, "barrier_eV": {"r²SCAN": 0.82, "HSE06": 0.85, "DD-PBE0": 0.86, "HISS": 0.92, "HSE06, relaxed": 0.86}, "barrier's_range_across_methods": {"eV": 0.1, "percent_of_their_mean": 11}, "zero-point_change_eV": 0.04, "rates": {"100 °C": {"prefactor_THz": 0.59, "log10_of_the_rate_per_second": {"r²SCAN": 0.6, "HSE06": 0.3, "DD-PBE0": 0.1, "HISS": -0.7, "HSE06, relaxed": 0.1}, "range_in_decades": 1.3, "H's_rate_over_D's": 1.1}, "250 °C": {"prefactor_THz": 0.7, "log10_of_the_rate_per_second": {"r²SCAN": 3.9, "HSE06": 3.7, "DD-PBE0": 3.5, "HISS": 3.0, "HSE06, relaxed": 3.5}, "range_in_decades": 0.9, "H's_rate_over_D's": 1.2}, "400 °C": {"prefactor_THz": 0.75, "log10_of_the_rate_per_second": {"r²SCAN": 5.7, "HSE06": 5.5, "DD-PBE0": 5.4, "HISS": 5.0, "HSE06, relaxed": 5.4}, "range_in_decades": 0.7, "H's_rate_over_D's": 1.3}}}, {"hop": "from H₂ to one H on metal and a hydroxyl", "saddles_on_the_way": 2, "H_moves_Å": [3.41, 1.79], "film's_change": {"furthest_move": "O by 0.84 Å", "move_over_0.5_Å": "3 O", "bonds_broken": "1 In–O", "bonds_made": "1 In–O"}, "saddle": {"its_unstable_mode_moves_most": "H", "hydrogen": [{"nearest_O_Å": 1.249, "next_O_Å": 2.71, "between_those_O_Å": 2.8, "nearest_O's_metals": "Ga at 1.88 Å (5 O), Ga at 1.90 Å (5 O), Ga at 2.16 Å (5 O)", "other_H_Å": 0.931, "Bader_charge_e": 0.43}, {"nearest_O_Å": 2.16, "its_metals": "Ga at 1.75 Å (4 O)", "other_H_Å": 0.931, "Bader_charge_e": -0.42}], "atoms_within_3.5_Å_of_the_moving_H_xyz": "H 0.00 0.00 0.00; H -0.46 0.60 -0.54; O 0.31 -0.87 0.84; Ga -0.84 -0.35 2.23; Ga -0.15 1.74 -1.83; O -0.09 1.53 2.24; O -1.36 -2.03 -1.27; O 0.39 0.19 -2.76; Ga 2.03 -1.39 1.46; Ga -0.56 -2.79 0.38; O -2.49 0.35 1.77; Ga -0.79 -1.22 -2.81; O 1.45 2.49 -1.34; O -1.56 2.63 -0.92; O 2.60 0.39 1.97; Ga 1.68 2.18 1.94; O -1.53 -2.34 1.89; O 1.19 -3.20 0.53", "imaginary_wavenumber_cm⁻¹": 428}, "end": {"hydrogen_is": "one H on metal and a hydroxyl", "hydrogen": [{"nearest_O_Å": 0.984, "next_O_Å": 1.94, "between_those_O_Å": 2.88, "nearest_O's_metals": "Ga at 1.93 Å (5 O), Ga at 1.95 Å (5 O), Ga at 2.35 Å (5 O)", "other_H_Å": 2.982, "Bader_charge_e": 0.63}, {"nearest_O_Å": 2.407, "its_metals": "Ga at 1.58 Å (4 O), Ga at 2.13 Å (4 O)", "other_H_Å": 2.982, "Bader_charge_e": -0.45}]}, "end_over_the_start_eV": {"r²SCAN": 0.79, "HSE06": 0.74, "DD-PBE0": 0.77, "HISS": 0.86, "HSE06, relaxed": 0.74}, "barrier_eV": {"r²SCAN": 0.96, "HSE06": 0.98, "DD-PBE0": 1.0, "HISS": 1.08, "HSE06, relaxed": 1.0}, "barrier's_range_across_methods": {"eV": 0.11, "percent_of_their_mean": 11}, "zero-point_change_eV": -0.02, "rates": {"100 °C": {"prefactor_THz": 4.7, "log10_of_the_rate_per_second": {"r²SCAN": -0.3, "HSE06": -0.5, "DD-PBE0": -0.9, "HISS": -1.9, "HSE06, relaxed": -0.8}, "range_in_decades": 1.5, "H's_rate_over_D's": 1.7}, "250 °C": {"prefactor_THz": 3.0, "log10_of_the_rate_per_second": {"r²SCAN": 3.2, "HSE06": 3.1, "DD-PBE0": 2.8, "HISS": 2.1, "HSE06, relaxed": 2.8}, "range_in_decades": 1.1, "H's_rate_over_D's": 1.7}, "400 °C": {"prefactor_THz": 2.2, "log10_of_the_rate_per_second": {"r²SCAN": 5.1, "HSE06": 5.0, "DD-PBE0": 4.8, "HISS": 4.3, "HSE06, relaxed": 4.9}, "range_in_decades": 0.8, "H's_rate_over_D's": 1.7}}}, {"hop": "H₂ moves to another place", "saddles_on_the_way": 2, "H_moves_Å": [4.62, 4.75], "film's_change": {"furthest_move": "O by 0.35 Å"}, "saddle": {"its_unstable_mode_moves_most": "H", "hydrogen": [{"nearest_O_Å": 2.064, "its_metals": "In at 2.31 Å (5 O)", "other_H_Å": 0.745, "Bader_charge_e": -0.02}, {"nearest_O_Å": 1.941, "its_metals": "In at 2.34 Å (5 O)", "other_H_Å": 0.745, "Bader_charge_e": 0.02}], "atoms_within_3.5_Å_of_the_moving_H_xyz": "H 0.00 0.00 0.00; H 0.03 0.74 -0.01; O 0.53 -0.39 1.96; O -1.33 0.16 -1.77; In -2.28 0.37 0.08; O 1.20 2.11 0.73; Ga 0.31 0.10 -2.63; Ga 2.17 0.45 1.52; O 1.84 0.71 -1.83; O -1.99 -1.45 1.20; Ga -0.35 -2.22 1.63; O 0.85 -2.79 0.31; Ga -0.49 0.83 2.94; Ga 1.78 2.47 -0.99; O -2.16 1.24 2.03"}, "end": {"hydrogen_is": "H₂", "hydrogen": [{"nearest_O_Å": 2.097, "its_metals": "In at 2.19 Å (5 O)", "other_H_Å": 0.758, "Bader_charge_e": -0.08}, {"nearest_O_Å": 1.874, "its_metals": "In at 2.31 Å (5 O)", "other_H_Å": 0.758, "Bader_charge_e": 0.07}]}, "end_over_the_start_eV": {"r²SCAN": 0.43, "HSE06": 0.4, "DD-PBE0": 0.38, "HISS": 0.36, "HSE06, relaxed": 0.41}, "barrier_eV": {"r²SCAN": 1.16, "HSE06": 1.17, "DD-PBE0": 1.18, "HISS": 1.22, "HSE06, relaxed": 1.19}, "barrier's_range_across_methods": {"eV": 0.06, "percent_of_their_mean": 5}, "notes": ["It has no rates, as the start or the saddle has another imaginary mode, or the saddle none."]}]}], "note_on_the_runs": "A run of rough relaxations has up to four, with the time of all and the steps of the longest.", "run_times": ["rough r²SCAN relaxations of a search, in our DFT code, 9 runs (182 atoms): 228 to 1,600 s each on 4 vCPUs (AMD EPYC, Intel Xeon).", "rough r²SCAN bands, with their saddles and descents, in our DFT code, 25 runs (182 atoms): 245 to 3,504 s each on 4 vCPUs (AMD EPYC, Intel Xeon).", "r²SCAN saddle search and single point, in our DFT code, 3 runs (182 atoms): 225 to 273 s each on 8 vCPUs (AMD EPYC, Intel Xeon).", "single points in HSE06, DD-PBE0, HISS, with the search for lower states, in our DFT code, 6 runs (182 atoms): 43 to 65 s each on one H100.", "HSE06 saddle search and single point, in our DFT code, 3 runs (182 atoms): 29 to 38 s each on one H100.", "r²SCAN relaxation and single point, in our DFT code, 3 runs (182 atoms): 199 to 262 s each on 8 vCPUs (AMD EPYC, Intel Xeon).", "HSE06 relaxation and single point, in our DFT code, 3 runs (182 atoms): 23 to 35 s each on one H100.", "the whole cell's rough r²SCAN force constants, by finite differences, in our DFT code, 5 runs (182 atoms): 195 to 232 s each on one H100.", "single points in r²SCAN, HSE06, DD-PBE0, HISS, with the search for lower states, in our DFT code, 2 runs (182 atoms): 45 to 57 s each on one H100."]}